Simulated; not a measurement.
{"formula": "Zr2Zn3In3", "space_group": "Pmmm", "property": "Bader charges", "method": {"name": "r²SCAN, with Bader's analysis of the density", "program": "our DFT code", "known_error": "In our tests on over 100 crystals, our DFT code's and VASP's mean charges of an element differed by 0.01 e in the median, and by about 0.3 e at most, in perchlorates, where our DFT code's match a calculation with all the electrons."}, "notes": ["A Bader charge is not an oxidation state: in a salt it's usually smaller, and in an alloy it also counts how the atoms share the space.", "Our own script averages the atoms' charges, and gives any maximum of the density on a bond between two like atoms of a non-metal or metalloid to those atoms.", "Electrons between the atoms, as in an electride, count as an atom's unless the density has a maximum there."], "values": {"mean_charges_e": {"Zr": 1.23, "Zn": -0.41, "In": -0.41}, "mean_basin_volumes_Å3": {"Zr": 16.2, "Zn": 17.6, "In": 22.3}}, "structure": {"cell": {"a": 4.251, "b": 4.25, "c": 8.422}, "sites": [["Zr", "2q", 0, 0, 0.2448], ["Zn", "1b", 0.5, 0, 0], ["Zn", "1e", 0, 0.5, 0], ["Zn", "1g", 0, 0.5, 0.5], ["In", "1d", 0.5, 0, 0.5], ["In", "2t", 0.5, 0.5, 0.2331]], "relaxed_in": "r²SCAN", "starting_structure": "a guess, made by putting other elements into another crystal's structure, and relaxing or resizing it with learned potentials"}, "ground_state": {"method": "r²SCAN", "program": "our DFT code", "energy_above_hull_meV_per_atom": 0, "magnetic_order": "none"}, "run_times": {"this_property": ["Our DFT code, r²SCAN single point with Bader charges (8 atoms, 600 k-points): 30 s on 4 vCPUs (AMD EPYC)."]}}